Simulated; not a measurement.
{"material": "amorphous Si₆₂Y₁₅Mg₁₄Al₉ oxynitride with 35% N", "family": "silicate, aluminate and oxynitride glasses", "design": {"Al": 9, "Mg": 14, "Sr": 0, "La": 0, "Y": 15, "Sc": 0, "Ta": 0, "Ti": 0, "nitrogen": 35}, "nominal_atomic_percent": {"Si": 24.99, "Y": 6.05, "Mg": 5.64, "Al": 3.63, "O": 38.8, "N": 20.89}, "method": "One small cell of this glass, which a learned potential quenched from the melt. r²SCAN in the DFT code relaxed the atoms without spin, in a cell whose volume the potential had set, and HSE06 was run on the result. A gap lies between a cell's highest filled and lowest empty levels at Γ, so tail and defect states count. The formation energy is from the elements' crystals and O₂ and N₂ molecules, with no correction. The quench is many orders of magnitude faster than any real melt's, and the glass has no hydrogen or pores, so a deposited film may be denser or lighter. This composition may crystallise, unmix or lose nitrogen when it is really melted.", "check_against_measurements": "None of these values has been checked against measurements.", "atoms_in_the_cell": {"Al": 3, "Mg": 4, "N": 16, "O": 30, "Si": 19, "Y": 5}, "shows_crystalline_order": false, "formation_energy_ev_per_atom": -2.398, "r2scan_gap_ev": 3.423, "hse06_gap_ev": 4.325, "relaxation": {"converged": true, "steps": 7, "energy_change_ev": -0.093, "largest_force_left_ev_per_angstrom": 0.059}, "structure_from_the_learned_potential": {"cubic_cell_side_angstrom": 9.879, "positions_angstrom": {"Al": [[4.521, 0.088, 0.467], [5.418, 3.808, 4.573], [7.553, 8.55, 5.021]], "Mg": [[1.973, 0.765, 1.592], [4.822, 7.204, 5.609], [5.571, 6.227, 2.589], [0.724, 2.188, 3.965]], "N": [[7.489, 1.759, 7.626], [0.904, 8.198, 7.608], [6.693, 4.525, 7.467], [8.366, 9.449, 8.976], [7.182, 4.254, 4.393], [8.226, 0.134, 1.878], [2.191, 4.809, 3.756], [0.402, 1.114, 6.971], [1.556, 7.498, 3.211], [3.665, 7.623, 7.261], [9.324, 3.719, 7.282], [4.287, 4.661, 5.946], [5.41, 9.661, 8.601], [2.959, 4.024, 0.762], [3.405, 9.213, 1.798], [4.795, 5.521, 9.045]], "O": [[2.12, 6.103, 8.976], [3.375, 1.418, 0.185], [9.236, 8.416, 4.586], [5.718, 0.557, 1.699], [6.374, 7.767, 1.42], [0.616, 5.387, 1.632], [7.362, 5.399, 1.968], [7.997, 3.772, 9.647], [9.395, 5.609, 3.926], [1.736, 3.012, 8.558], [1.819, 9.271, 5.292], [3.571, 6.493, 1.435], [1.793, 5.845, 6.337], [4.919, 9.379, 5.865], [0.34, 1.375, 0.556], [2.905, 0.315, 7.477], [1.756, 3.231, 5.845], [7.702, 9.57, 6.499], [4.323, 3.098, 8.243], [8.758, 1.623, 4.914], [4.654, 4.337, 2.99], [6.808, 7.058, 5.471], [9.042, 3.285, 2.628], [4.308, 7.45, 3.671], [0.886, 0.352, 3.2], [2.587, 2.336, 2.866], [5.405, 2.061, 4.295], [0.274, 8.546, 0.382], [6.595, 9.31, 3.722], [8.681, 6.733, 8.536]], "Si": [[3.126, 3.862, 2.559], [4.243, 9.206, 7.348], [0.968, 5.88, 3.108], [3.192, 2.84, 9.363], [7.818, 3.38, 8.048], [4.994, 4.505, 7.647], [8.216, 4.659, 3.143], [8.629, 1.151, 6.45], [2.171, 6.957, 7.546], [0.801, 8.843, 4.022], [0.843, 2.8, 7.179], [3.37, 5.612, 0.053], [2.583, 4.676, 5.479], [6.802, 9.189, 2.04], [1.488, 9.651, 6.869], [9.212, 0.068, 0.559], [3.146, 7.719, 2.487], [7.021, 0.172, 8.121], [9.497, 8.118, 8.781]], "Y": [[6.995, 5.871, 9.667], [7.37, 1.814, 3.252], [0.179, 3.651, 0.489], [4.336, 0.261, 3.905], [8.249, 5.499, 6.056]]}}, "structure_relaxed_by_dft": {"cubic_cell_side_angstrom": 9.879, "positions_angstrom": {"Al": [[4.524, 0.063, 0.471], [5.422, 3.81, 4.596], [7.544, 8.557, 5.037]], "Mg": [[1.965, 0.751, 1.568], [4.803, 7.184, 5.599], [5.55, 6.232, 2.598], [0.721, 2.189, 3.928]], "N": [[7.477, 1.77, 7.635], [0.908, 8.199, 7.612], [6.705, 4.543, 7.481], [8.342, 9.441, 8.993], [7.191, 4.232, 4.411], [8.246, 0.118, 1.896], [2.192, 4.811, 3.749], [0.397, 1.11, 6.973], [1.539, 7.502, 3.189], [3.651, 7.627, 7.243], [9.337, 3.709, 7.343], [4.289, 4.675, 5.942], [5.398, 9.634, 8.591], [2.996, 4.03, 0.756], [3.398, 9.2, 1.789], [4.805, 5.564, 9.031]], "O": [[2.114, 6.096, 8.974], [3.386, 1.402, 0.172], [9.228, 8.424, 4.598], [5.729, 0.54, 1.699], [6.376, 7.754, 1.421], [0.627, 5.389, 1.606], [7.353, 5.39, 1.983], [7.953, 3.761, 9.676], [9.394, 5.622, 3.921], [1.756, 2.985, 8.564], [1.811, 9.264, 5.283], [3.576, 6.488, 1.431], [1.786, 5.839, 6.343], [4.938, 9.349, 5.857], [0.324, 1.376, 0.546], [2.91, 0.32, 7.447], [1.744, 3.234, 5.847], [7.7, 9.592, 6.506], [4.346, 3.107, 8.238], [8.746, 1.628, 4.916], [4.659, 4.318, 2.999], [6.81, 7.068, 5.51], [9.052, 3.307, 2.63], [4.282, 7.443, 3.665], [0.886, 0.35, 3.189], [2.602, 2.336, 2.862], [5.419, 2.067, 4.307], [0.287, 8.56, 0.368], [6.595, 9.292, 3.72], [8.683, 6.743, 8.52]], "Si": [[3.136, 3.857, 2.549], [4.243, 9.205, 7.327], [0.962, 5.882, 3.092], [3.214, 2.83, 9.359], [7.812, 3.384, 8.075], [5.005, 4.529, 7.656], [8.211, 4.673, 3.161], [8.616, 1.179, 6.457], [2.168, 6.96, 7.549], [0.792, 8.845, 4.011], [0.846, 2.783, 7.193], [3.375, 5.622, 0.043], [2.578, 4.681, 5.481], [6.819, 9.176, 2.042], [1.485, 9.647, 6.857], [9.214, 0.058, 0.565], [3.132, 7.712, 2.476], [7.004, 0.166, 8.111], [9.494, 8.131, 8.778]], "Y": [[7.001, 5.927, 9.694], [7.368, 1.842, 3.246], [0.161, 3.645, 0.459], [4.375, 0.246, 3.895], [8.257, 5.514, 6.086]]}}, "run_times": ["a learned potential's quench at 7 K/ps in LAMMPS, 4 melts to a run, 4 runs (397 to 402 atoms): 3,800 to 3,827 s each on 4 vCPUs (AMD EPYC).", "a learned potential's quench of 6 small cells in LAMMPS (77 atoms): 382 s on 4 vCPUs (AMD EPYC).", "r²SCAN relaxation, 6 runs (77 to 82 atoms): 23 to 60 s each on 16 vCPUs (Intel Xeon).", "r²SCAN single point, 6 runs (77 to 82 atoms): 8 to 14 s each on 16 vCPUs (Intel Xeon).", "HSE06 single point, 6 runs (77 to 82 atoms): 20 to 37 s each on 16 vCPUs (Intel Xeon)."]}